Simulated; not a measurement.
{"material": "Pmmn Ag₃Sn(100) on F-43m InSb(110)", "family": "metals on semiconductors and insulators", "design": {"substrate": "InSb", "film": "Ag3Sn", "fit": 1}, "method": "One abrupt interface between two stoichiometric slabs in vacuum, at 0 K, with the film strained to the substrate. Indices are on the axes of each space group's standard setting. Each crystal was relaxed beforehand in r²SCAN+rVV10 in VASP. The learned potential PET-MAD ranked its faces and endings, and with D3 chose the arrangement, and but for magnetic metals and some other magnets set the film's thinning and inner displacements and each slab's far face, which DFT holds as they are. r²SCAN+rVV10 in our DFT code (PAW, 480 eV, dipole correction) relaxed up to 6 Å on each side of the interface, and the same atoms of each slab alone, for up to three pairs of endings. The values are those of the pair with the highest work of separation less the cost of its two cuts, which is the potential's less what the bare slabs gain in DFT. Band edges are those of the unstrained bulk crystals in HSE06, plus any spin–orbit shift from r²SCAN in VASP, lined up by the atoms' potentials in each slab's middle, and followed to the interface along any field there.", "check_against_measurements": {"summary": "The barriers were compared with published measurements on 249 pairs, whatever face was measured and with a pair's two barriers related by its measured gap, and were 0.45 eV off for electrons and 0.53 for holes (root mean square), with the largest misses on wide gaps. Their differences between two substrates under one metal beat predicting none, though for electrons only narrowly without the gaps of over 5 eV, but those between two metals on one substrate didn't: they were 0.44 eV off against 0.38, though 70% of those measured at 0.2 eV or more had the right sign. The works were compared with those of 62 pairs, mostly from liquid drops on ceramics or glass and then raised by 28% (the median by which the solid metals' calculated surface energies exceed their liquids' measured surface tensions), and were 0.76 J/m² too high on average, most of all on nitrides, SiC and diamond, and their differences were worse than predicting none (1.04 against 0.54 J/m²). The dipole is unchecked. Where two metals' barriers were calculated to differ by 0.65 eV or more, the measured difference was typically a third of that, so a ranking of metals is the calculation's, and may not hold in real contacts. The 25 electron barriers that were calculated at 0.6 eV or less, with 1.5 eV or more for holes, were 0.5 eV too low on average. About a fifth of the library was added after this comparison: most of its magnets, ordered alloys and semimetals, every crystal of over 24 atoms, and those with Pr, Nd or a noble gas. Eleven electron barriers with those metals, seven of them Cr's, were then 0.77 eV off, or 0.43 without Cr on BN, which was 2.2 eV too low. Three more were stopped unfinished.", "properties": {"electron barrier": {"bar": "missed, with an error in a change of substrate of 0.63 eV, against a bar of 0.40 and 1.31 for predicting no change", "least_change_taken_as_resolved": "0.65 eV"}, "hole barrier": {"bar": "missed, with an error in a change of substrate of 0.80 eV, against a bar of 0.40 and 1.71 for predicting no change", "least_change_taken_as_resolved": "0.8 eV"}}, "failed": {"a barrier's change between two metals on one substrate": "an error of 0.44 eV, against a bar of 0.40 and 0.38 for predicting no change", "work of separation": "an error in a change of 1.04 J/m², against a bar of 0.45 and 0.54 for predicting no change"}}, "warnings": ["Nothing tests how far the two crystals would react in time, or whether this interface could be grown. Other faces, endings or oxygen contents can give very different values."], "caution": "Some of these results are doubtful; see the notes after them.", "substrate": {"formula": "InSb", "space_group": "F-43m", "lattice_lengths_A": [6.528, 6.528, 6.528], "face": "(110)", "cells_in_the_ending": 1, "outer_planes_before_relaxing": "InSb, InSb at 2.3 Å", "on_the_relaxed_bare_face": "each element's outermost atom lies at a depth of 0.0 Å for Sb and 0.8 Å for In", "hse06_gap_eV": 0.09, "r2scan_rvv10_gap_without_spin_orbit_coupling_eV": 0.09, "spin_orbit_coupling_included": true, "bare_ionisation_energy_eV": 4.59, "bare_electron_affinity_eV": 4.5}, "film": {"formula": "Ag3Sn", "space_group": "Pmmn", "lattice_lengths_A": [4.764, 6.022, 5.165], "face": "(100)", "cells_in_the_ending": 1, "outer_planes_before_relaxing": "Ag₃Sn, Ag₃Sn at 2.4 Å", "on_the_relaxed_bare_face": "each element's outermost atom lies at a depth of 0.0 Å for Sn and 0.1 Å for Ag", "note": "The lattice lengths are the unstrained crystal's, and the bare levels the strained film's.", "bare_work_function_eV": 4.56}, "fit": "4 cells of Ag₃Sn(100) on 4 of InSb(110), with [01-1] along [1-1-2], in 120.5 Å² and 160 atoms; the film is strained by +0.9% and −4.0% in the plane and +2.0% along its normal", "values": {"electron_barrier_eV": -0.17, "hole_barrier_eV": 0.26, "work_of_separation_J_per_m2": 0.83, "shortest_distance_across_A": 2.81, "interface_dipole_eV": 0.23}, "standard_errors": {"electron_barrier_eV": 0.2, "hole_barrier_eV": 0.2, "interface_dipole_eV": 0.2}, "definitions": {"electron_barrier_eV": "The substrate's conduction edge less the Fermi level.", "hole_barrier_eV": "The Fermi level less the substrate's valence edge.", "work_of_separation_J_per_m2": "The energy to part the interface into two relaxed slabs, with the film still strained.", "shortest_distance_across_A": "The shortest distance between an atom of the substrate and one of the film.", "interface_dipole_eV": "How far joining raises the film's levels against the substrate's, from where a common vacuum level puts them.", "standard_errors": "Rough allowances for tied endings, a field in a slab, charge in r²SCAN's bands or a semimetal's gap on the k-mesh. They aren't statistical, and leave out the method's own error."}, "search": ["the learned potential PET-MAD, with D3's dispersion, relaxed 32 placings, and has a work of separation of 0.93 J/m² for this one", "InSb ends, before relaxing and in one cell of its face, in InSb, InSb at 2.3 Å", "Ag₃Sn ends, before relaxing and in one cell of its face, in Ag₃Sn, Ag₃Sn at 2.4 Å"], "other_endings": [], "bonding": "shortest distance across 2.81 Å (Ag–In, the film's atom first); contacts within 1.17 times their covalent radii and 0.7 Å of both atoms' shortest: Ag–In 6.6 per nm² at 2.81–3.35 Å, Ag–Sb 5.8 per nm² at 2.83–3.18 Å, Sn–Sb 1.7 per nm² at 2.88–3.10 Å, Sn–In 2.5 per nm² at 2.88–3.22 Å", "structure": {"cell_A": [[4.616, 6.528, 0.0], [-13.847, 6.528, 0.0], [0.0, 0.0, 48.0]], "symbols": "In Sb In Sb In Sb In Sb In Sb In Sb In Sb In Sb In Sb In Sb In Sb In Sb In Sb In Sb In Sb In Sb In Sb In Sb In Sb In Sb In Sb In Sb In Sb In Sb In Sb In Sb In Sb In Sb In Sb In Sb In Sb In Sb In Sb In Sb In Sb In Sb In Sb In Sb In Sb In Sb Ag Ag Ag Sn Ag Ag Ag Sn Ag Ag Ag Sn Ag Ag Ag Sn Ag Ag Ag Sn Ag Ag Ag Sn Ag Ag Ag Sn Ag Ag Ag Sn Ag Ag Ag Sn Ag Ag Ag Sn Ag Ag Ag Sn Ag Ag Ag Sn Ag Ag Ag Sn Ag Ag Ag Sn Ag Ag Ag Sn Ag Ag Ag Sn Ag Ag Ag Sn Ag Ag Ag Sn Ag Ag Ag Sn Ag Ag Ag Sn", "substrate_atoms": 80, "positions_from_the_learned_potential_A": [[-6.93, 10.26, 8.07], [-9.23, 11.63, 7.26], [-9.22, 6.47, 9.76], [-6.92, 8.11, 9.85], [-6.92, 9.79, 12.13], [-9.23, 11.42, 12.13], [-9.23, 6.53, 14.43], [-6.92, 8.16, 14.43], [-6.92, 9.79, 16.74], [-9.23, 11.42, 16.74], [-9.23, 6.53, 19.05], [-6.92, 8.16, 19.05], [-6.92, 9.79, 21.36], [-9.23, 11.42, 21.36], [-9.23, 6.53, 23.67], [-6.92, 8.16, 23.67], [-7.01, 9.81, 25.93], [-9.29, 11.43, 25.98], [-9.2, 6.19, 28.24], [-7.18, 8.24, 28.29], [-6.93, 3.73, 8.07], [-9.23, 5.1, 7.26], [-4.61, 6.47, 9.76], [-2.3, 8.11, 9.85], [-2.31, 9.79, 12.13], [-9.23, 4.9, 12.13], [-4.62, 6.53, 14.43], [-2.31, 8.16, 14.43], [-2.31, 9.79, 16.74], [-9.23, 4.9, 16.74], [-4.62, 6.53, 19.05], [-2.31, 8.16, 19.05], [-2.31, 9.79, 21.36], [-9.23, 4.9, 21.36], [-4.62, 6.53, 23.67], [-2.31, 8.16, 23.67], [-6.82, 3.31, 25.92], [-9.23, 4.75, 25.87], [-4.63, 6.9, 28.2], [-2.16, 8.39, 28.35], [2.3, 3.73, 8.07], [0.0, 5.1, 7.26], [-9.22, 13.0, 9.76], [-11.53, 8.11, 9.85], [-11.54, 9.79, 12.13], [0.0, 4.9, 12.13], [0.0, 0.0, 14.43], [-11.54, 8.16, 14.43], [-11.54, 9.79, 16.74], [0.0, 4.9, 16.74], [0.0, 0.0, 19.05], [-11.54, 8.16, 19.05], [-11.54, 9.79, 21.36], [0.0, 4.9, 21.36], [0.0, 0.0, 23.67], [-11.54, 8.16, 23.67], [-11.55, 9.77, 25.95], [0.02, 4.89, 25.98], [-9.3, 12.85, 28.4], [-11.52, 7.86, 28.04], [-2.31, 3.73, 8.07], [-4.62, 5.1, 7.26], [0.01, 6.47, 9.76], [-2.3, 1.58, 9.85], [-2.31, 3.26, 12.13], [-4.62, 4.9, 12.13], [0.0, 6.53, 14.43], [-2.31, 1.63, 14.43], [-2.31, 3.26, 16.74], [-4.62, 4.9, 16.74], [0.0, 6.53, 19.05], [-2.31, 1.63, 19.05], [-2.31, 3.26, 21.36], [-4.62, 4.9, 21.36], [0.0, 6.53, 23.67], [-2.31, 1.63, 23.67], [-2.33, 3.34, 25.93], [-4.59, 5.02, 26.04], [0.02, 6.47, 28.3], [-2.22, 1.75, 28.29], [-0.31, 1.72, 40.49], [0.56, 4.54, 40.46], [-2.36, 3.73, 40.48], [1.42, 7.43, 40.74], [-4.0, 4.1, 38.08], [0.95, 2.87, 38.09], [-2.01, 2.03, 38.1], [-1.12, 4.87, 38.07], [-0.31, 1.69, 35.64], [0.53, 4.51, 35.64], [-2.34, 3.68, 35.64], [1.42, 7.4, 35.64], [-4.01, 4.02, 33.18], [0.95, 2.9, 33.13], [-1.96, 2.08, 33.23], [-1.13, 4.85, 33.15], [-0.3, 1.73, 30.79], [0.48, 4.54, 30.59], [-2.39, 3.6, 30.49], [1.32, 7.29, 31.0], [-7.23, 4.98, 40.49], [-6.36, 7.81, 40.46], [-9.28, 6.99, 40.48], [-5.51, 10.69, 40.74], [-10.93, 7.36, 38.08], [-5.97, 6.13, 38.09], [-8.94, 5.29, 38.1], [-8.04, 8.13, 38.07], [-7.23, 4.95, 35.64], [-6.39, 7.77, 35.64], [-9.27, 6.95, 35.64], [-5.5, 10.66, 35.64], [-10.97, 7.37, 33.18], [-6.0, 6.12, 33.2], [-8.94, 5.34, 33.2], [-8.01, 8.19, 33.29], [-7.29, 5.01, 30.75], [-6.35, 7.84, 30.94], [-9.24, 7.13, 30.94], [-5.48, 10.78, 30.56], [-1.46, 6.61, 40.49], [-5.21, 2.91, 40.46], [-3.51, 8.62, 40.48], [-4.35, 5.8, 40.74], [-5.16, 8.99, 38.08], [-0.2, 7.76, 38.09], [-3.17, 6.92, 38.1], [-2.27, 9.76, 38.07], [-1.46, 6.58, 35.64], [-5.24, 2.88, 35.64], [-3.5, 8.58, 35.64], [-4.35, 5.77, 35.64], [-5.14, 9.02, 33.23], [-0.32, 7.74, 33.27], [-3.19, 6.92, 33.16], [-6.91, 3.27, 33.25], [-1.61, 6.45, 30.75], [-5.36, 2.82, 30.77], [-3.55, 8.66, 30.84], [-4.42, 5.56, 30.75], [-8.39, 9.87, 40.49], [-12.13, 6.18, 40.46], [3.41, 5.36, 40.48], [-11.28, 9.06, 40.74], [1.77, 5.73, 38.08], [-7.13, 11.03, 38.09], [-10.09, 10.19, 38.1], [-9.2, 13.03, 38.07], [-8.39, 9.85, 35.64], [-12.16, 6.14, 35.64], [3.43, 5.32, 35.64], [-11.27, 9.03, 35.64], [1.78, 5.65, 33.3], [-7.14, 11.03, 33.11], [-10.0, 10.21, 33.17], [-13.81, 6.52, 33.24], [-8.35, 9.94, 30.39], [-12.18, 6.17, 30.78], [3.45, 5.35, 30.81], [-11.26, 9.19, 30.57]], "relaxed_positions_A": [[-6.93, 10.26, 8.07], [-9.23, 11.63, 7.26], [-9.22, 6.47, 9.76], [-6.92, 8.11, 9.85], [-6.92, 9.79, 12.13], [-9.23, 11.42, 12.13], [-9.23, 6.53, 14.43], [-6.92, 8.16, 14.43], [-6.92, 9.79, 16.74], [-9.23, 11.42, 16.74], [-9.23, 6.53, 19.05], [-6.92, 8.16, 19.05], [-6.92, 9.79, 21.36], [-9.23, 11.42, 21.36], [-9.23, 6.53, 23.67], [-6.92, 8.16, 23.67], [-7.01, 9.82, 25.93], [-9.3, 11.45, 25.98], [-9.16, 6.21, 28.27], [-7.17, 8.26, 28.27], [-6.93, 3.73, 8.07], [-9.23, 5.1, 7.26], [-4.61, 6.47, 9.76], [-2.3, 8.11, 9.85], [-2.31, 9.79, 12.13], [-9.23, 4.9, 12.13], [-4.62, 6.53, 14.43], [-2.31, 8.16, 14.43], [-2.31, 9.79, 16.74], [-9.23, 4.9, 16.74], [-4.62, 6.53, 19.05], [-2.31, 8.16, 19.05], [-2.31, 9.79, 21.36], [-9.23, 4.9, 21.36], [-4.62, 6.53, 23.67], [-2.31, 8.16, 23.67], [-6.83, 3.31, 25.93], [-9.23, 4.78, 25.89], [-4.64, 6.89, 28.2], [-2.16, 8.38, 28.36], [2.3, 3.73, 8.07], [0.0, 5.1, 7.26], [-9.22, 13.0, 9.76], [-11.53, 8.11, 9.85], [-11.54, 9.79, 12.13], [0.0, 4.9, 12.13], [0.0, 0.0, 14.43], [-11.54, 8.16, 14.43], [-11.54, 9.79, 16.74], [0.0, 4.9, 16.74], [0.0, 0.0, 19.05], [-11.54, 8.16, 19.05], [-11.54, 9.79, 21.36], [0.0, 4.9, 21.36], [0.0, 0.0, 23.67], [-11.54, 8.16, 23.67], [-11.55, 9.76, 25.96], [0.02, 4.89, 25.97], [-9.3, 12.85, 28.44], [-11.5, 7.86, 28.04], [-2.31, 3.73, 8.07], [-4.62, 5.1, 7.26], [0.01, 6.47, 9.76], [-2.3, 1.58, 9.85], [-2.31, 3.26, 12.13], [-4.62, 4.9, 12.13], [0.0, 6.53, 14.43], [-2.31, 1.63, 14.43], [-2.31, 3.26, 16.74], [-4.62, 4.9, 16.74], [0.0, 6.53, 19.05], [-2.31, 1.63, 19.05], [-2.31, 3.26, 21.36], [-4.62, 4.9, 21.36], [0.0, 6.53, 23.67], [-2.31, 1.63, 23.67], [-2.34, 3.35, 25.93], [-4.6, 5.02, 26.02], [0.02, 6.45, 28.32], [-2.21, 1.76, 28.28], [-0.33, 1.69, 40.53], [0.54, 4.52, 40.5], [-2.38, 3.7, 40.52], [1.4, 7.4, 40.78], [-4.02, 4.07, 38.12], [0.93, 2.84, 38.13], [-2.04, 2.0, 38.14], [-1.14, 4.84, 38.1], [-0.33, 1.66, 35.68], [0.51, 4.49, 35.68], [-2.36, 3.66, 35.68], [1.4, 7.37, 35.68], [-4.0, 4.0, 33.19], [0.94, 2.91, 33.14], [-1.96, 2.07, 33.26], [-1.12, 4.87, 33.18], [-0.29, 1.72, 30.81], [0.47, 4.52, 30.59], [-2.39, 3.58, 30.57], [1.29, 7.29, 31.0], [-7.26, 4.95, 40.53], [-6.38, 7.78, 40.5], [-9.3, 6.97, 40.52], [-5.53, 10.67, 40.78], [-10.95, 7.34, 38.12], [-5.99, 6.11, 38.13], [-8.96, 5.27, 38.14], [-8.06, 8.11, 38.1], [-7.25, 4.93, 35.68], [-6.41, 7.75, 35.68], [-9.29, 6.92, 35.68], [-5.52, 10.64, 35.68], [-10.98, 7.34, 33.21], [-5.98, 6.14, 33.22], [-8.93, 5.34, 33.26], [-8.01, 8.19, 33.3], [-7.3, 5.0, 30.78], [-6.33, 7.81, 30.94], [-9.26, 7.08, 30.98], [-5.49, 10.78, 30.65], [-1.49, 6.59, 40.53], [-5.23, 2.89, 40.5], [-3.53, 8.6, 40.52], [-4.37, 5.77, 40.78], [-5.18, 8.97, 38.12], [-0.22, 7.74, 38.13], [-3.19, 6.9, 38.14], [-2.29, 9.74, 38.1], [-1.48, 6.56, 35.68], [-5.26, 2.85, 35.68], [-3.52, 8.55, 35.68], [-4.37, 5.74, 35.68], [-5.13, 9.0, 33.24], [-0.31, 7.75, 33.28], [-3.18, 6.93, 33.17], [-6.9, 3.28, 33.29], [-1.61, 6.45, 30.76], [-5.35, 2.82, 30.76], [-3.55, 8.68, 30.84], [-4.43, 5.55, 30.74], [-8.41, 9.85, 40.53], [-12.15, 6.15, 40.5], [3.39, 5.34, 40.52], [-11.3, 9.03, 40.78], [1.75, 5.71, 38.12], [-7.15, 11.0, 38.13], [-10.11, 10.16, 38.14], [-9.22, 13.0, 38.1], [-8.41, 9.82, 35.68], [-12.18, 6.12, 35.68], [3.41, 5.29, 35.68], [-11.29, 9.0, 35.68], [1.77, 5.65, 33.3], [-7.15, 11.02, 33.16], [-10.01, 10.21, 33.19], [-13.81, 6.52, 33.28], [-8.36, 9.89, 30.42], [-12.21, 6.12, 30.8], [3.43, 5.34, 30.82], [-11.26, 9.17, 30.59]], "largest_force_eV_per_A": 0.03}, "notes_on_the_results": {"known_limit": "Against measurements of liquid metals on crystals with a gap, this method's works of separation did worse than predicting no change. They are those of ideal, clean faces, and can be many times the measured ones, above all on diamond, SiC and nitrides. Our DFT code often warns that a k-mesh, which is shifted off Γ, lacks the crystal's symmetry. For 107 bulk crystals with that warning, the HSE06 gaps were within 0.1 eV of VASP's. Its effect on the slabs is untested. ", "warnings": ["r²SCAN inverts InSb's bands, at least with spin–orbit coupling, so its shifts are those of its p and s levels at Γ, which were told apart once beforehand. Its edges are less sure for that.", "The Fermi level has reached r²SCAN's own conduction band, whose carriers hold it back, so the barriers are less sure. The edges are read just behind the relaxed atoms.", "A negative barrier's size isn't reliable, since the edges were corrected after the charge had settled, and the k-mesh misses the band's extremum. It means that there is little or no barrier, and that the other is about the gap."]}, "run_times": ["structure search with the learned potential PET-MAD and D3 (160 atoms): 209 s on 16 vCPUs (Intel Xeon).", "r²SCAN+rVV10 potentials and edges of a bulk crystal in our DFT code (2 atoms): 5 s on 16 vCPUs (AMD EPYC).", "HSE06 band edges of a bulk crystal in our DFT code (2 atoms): 6 s on 16 vCPUs (AMD EPYC).", "r²SCAN+rVV10 relaxation of a slab in our DFT code, 3 runs (80 to 160 atoms): 78 to 351 s each on 16 vCPUs (AMD EPYC).", "r²SCAN+rVV10 single point of a slab in our DFT code, 3 runs (80 to 160 atoms): 93 to 398 s each on 16 vCPUs (AMD EPYC, Intel Xeon)."]}